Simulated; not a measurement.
{"series": "Core-level shifts of the host's atoms around a guest on a site of Ga next to a vacancy of As in zinc-blende GaAs", "what_changes": "the guest and the charge, and with them at times the shape or the kind of site", "about": "These values are gathered from the members' own records, and the series may have further members that aren't given here. A pair of members is compared in the methods that have both. The methods disagree on it if two put it in opposite orders, each by more than any stated margin, and it's otherwise too close to tell if one is within that margin. Signs are counted likewise. A percentage is null where the mean size is within the margin. Agreement between methods doesn't show that they're right.", "quantities": [{"quantity": "the As 3d shift of any As that is bonded to H, or else of the defect's own As, or else of the one whose bonds it changes most, or if our count of bonds finds none, of the one within 5.5 Å that has the largest initial-state shift, against its own site in the perfect crystal (or, if it's on none, the mean of the sites), in eV", "methods_and_checks": ["Each is a ΔSCF shift in VASP, with a whole core hole, on r²SCAN's structure in a cell of 216 sites, and is positive for a higher binding energy. A small v is a vacancy. This method missed its lab check: r²SCAN's shifts of hosts' atoms were a mean 56% off those measured for the same bonds at surfaces, at interfaces and in films, mostly too large at charged defects and too small at neutral ones, and its shifts of guests were 89% off. That of Si–H in silicon had the wrong sign, and no metal's line was checked. This PAW file for As freezes the shallow 3d shell that holds the hole, which can put its shifts off, above all beside O or F. With one k-point, atoms that should be alike beside a deep defect in silicon can differ in their places and shifts, and the most shifted of them is the one given. This host's narrow gap probably gives it the same error."], "members": [{"member": "B_Ga–v_As(+1)", "note": "The As is on or near a site of its own, 2.1 Å from the nearest part of the defect, and has 1 B at 2.05 Å and 3 Ga at 2.51 to 2.52 Å.", "r²SCAN": 0.54, "HSE06": 0.56, "PBEsol": 0.47}, {"member": "B_Ga–v_As(+3)", "note": "The As is on or near a site of its own, 2.1 Å from the nearest part of the defect, and has 1 B at 2.05 Å and 3 Ga at 2.52 to 2.53 Å.", "r²SCAN": 0.93, "HSE06": 0.96, "PBEsol": 0.85}, {"member": "Be_Ga–v_As(+2)", "note": "The As is on or near a site of its own, 2.2 Å from the nearest part of the defect, and has 1 Be at 2.21 Å and 3 Ga at 2.45 to 2.47 Å.", "r²SCAN": 0.25, "HSE06": 0.26, "PBEsol": 0.25}, {"member": "Be_Ga–v_As(0)", "note": "The As is on or near a site of its own, 2.2 Å from the nearest part of the defect, and has 1 Be at 2.21 Å and 3 Ga at 2.45 to 2.46 Å. Another As's initial-state shift in r²SCAN is the other way, +0.19 eV against this one's -0.25.", "r²SCAN": -0.17, "HSE06": -0.17, "PBEsol": -0.16}, {"member": "Cu_Ga–v_As(+1)", "note": "The As is on or near a site of its own, 2.3 Å from the nearest part of the defect, and has 1 Cu at 2.30 Å and 3 Ga at 2.41 to 2.44 Å. Another As's initial-state shift in r²SCAN is the other way, +0.48 eV against this one's -0.31.", "r²SCAN": -0.29, "HSE06": -0.32, "PBEsol": -0.25}, {"member": "Cu_Ga–v_As(-1)", "note": "The As is on or near a site of its own, 2.3 Å from the nearest part of the defect, and has 1 Cu at 2.30 Å and 3 Ga at 2.41 to 2.43 Å.", "r²SCAN": -0.71, "HSE06": -0.75, "PBEsol": -0.65}, {"member": "Mg_Ga–v_As(+2)", "note": "The As is on or near a site of its own, 2.5 Å from the nearest part of the defect, and has 3 Ga at 2.42 to 2.45 Å and 1 Mg at 2.49 Å.", "r²SCAN": 0.02, "HSE06": 0.02, "PBEsol": 0.03}, {"member": "Mg_Ga–v_As(-2)", "note": "The As is on or near a site of its own, 2.6 Å from the nearest part of the defect, and has 3 Ga at 2.42 to 2.43 Å and 1 Mg at 2.61 Å.", "r²SCAN": -0.89, "HSE06": -0.9, "PBEsol": -0.83}, {"member": "Mg_Ga–v_As(0)", "note": "The As is on or near a site of its own, 2.6 Å from the nearest part of the defect, and has 3 Ga at 2.42 to 2.44 Å and 1 Mg at 2.60 Å.", "r²SCAN": -0.45, "HSE06": -0.46, "PBEsol": -0.4}, {"member": "Si_Ga–v_As(0)", "note": "The As is on or near a site of its own, 2.5 Å from the nearest part of the defect, and has 1 Si at 2.46 Å and 3 Ga at 2.46 to 2.47 Å. Another As's initial-state shift in r²SCAN is the other way, -0.15 eV against this one's +0.06.", "r²SCAN": 0.02, "HSE06": 0.01, "PBEsol": 0.01}, {"member": "Sn_Ga–v_As(+2)", "note": "The As is on or near a site of its own, 2.7 Å from the nearest part of the defect, and has 3 Ga at 2.44 to 2.48 Å and 1 Sn at 2.70 Å.", "r²SCAN": 0.36, "HSE06": 0.36, "PBEsol": 0.35}, {"member": "Sn_Ga–v_As(0)", "note": "The As is on or near a site of its own, 2.7 Å from the nearest part of the defect, and has 3 Ga at 2.43 to 2.45 Å and 1 Sn at 2.68 Å. Another As's initial-state shift in r²SCAN is the other way, +0.22 eV against this one's -0.10.", "r²SCAN": -0.18, "HSE06": -0.18, "PBEsol": -0.16}, {"member": "Zn_Ga–v_As(+2)", "note": "The As is on or near a site of its own, 2.4 Å from the nearest part of the defect, and has 1 Zn at 2.38 Å and 3 Ga at 2.43 to 2.46 Å.", "r²SCAN": 0.19, "HSE06": 0.19, "PBEsol": 0.2}, {"member": "Zn_Ga–v_As(0)", "note": "The As is on or near a site of its own, 2.4 Å from the nearest part of the defect, and has 1 Zn at 2.38 Å and 3 Ga at 2.43 to 2.45 Å. Another As's initial-state shift in r²SCAN is the other way, +0.20 eV against this one's -0.26.", "r²SCAN": -0.23, "HSE06": -0.24, "PBEsol": -0.21}], "agreement": {"margin": 0.1, "all methods": {"on_each_member's_sign": {"agree": 12, "disagree": 0, "too_close_to_tell": 2}, "on_each_pair's_order": {"agree": 82, "disagree": 0, "too_close_to_tell": 9}}, "HSE06 against r²SCAN": {"on_each_member's_sign": {"agree": 12, "disagree": 0, "too_close_to_tell": 2}, "on_each_pair's_order": {"agree": 84, "disagree": 0, "too_close_to_tell": 7}, "mean_difference": -0.00357, "mean_absolute_difference_as_percent_of_the_mean_size": 3.3, "mean_absolute_difference_in_changes_between_members_as_percent_of_their_mean_size": 3.5}, "PBEsol against r²SCAN": {"on_each_member's_sign": {"agree": 12, "disagree": 0, "too_close_to_tell": 2}, "on_each_pair's_order": {"agree": 82, "disagree": 0, "too_close_to_tell": 9}, "mean_difference": 0.00786, "mean_absolute_difference_as_percent_of_the_mean_size": 8.6, "mean_absolute_difference_in_changes_between_members_as_percent_of_their_mean_size": 8.3}}}, {"quantity": "the Ga 2p shift of the defect's own Ga, or else of the one whose bonds it changes most, or if our count of bonds finds none, of the one within 5.5 Å that has the largest initial-state shift, against its own site in the perfect crystal (or, if it's on none, the mean of the sites), in eV", "methods_and_checks": ["Each is a ΔSCF shift in VASP, with a whole core hole, on r²SCAN's structure in a cell of 216 sites, and is positive for a higher binding energy. A small v is a vacancy. This method missed its lab check: r²SCAN's shifts of hosts' atoms were a mean 56% off those measured for the same bonds at surfaces, at interfaces and in films, mostly too large at charged defects and too small at neutral ones, and its shifts of guests were 89% off. That of Si–H in silicon had the wrong sign, and no metal's line was checked. With one k-point, atoms that should be alike beside a deep defect in silicon can differ in their places and shifts, and the most shifted of them is the one given. This host's narrow gap probably gives it the same error."], "members": [{"member": "B_Ga–v_As(+1)", "note": "The Ga is on or near a site of its own, 2.0 Å from the nearest part of the defect, and has 3 As at 2.50 to 2.62 Å and 1 Ga at 2.90 Å.", "r²SCAN": -0.02, "HSE06": 0.03, "PBEsol": -0.02}, {"member": "B_Ga–v_As(+3)", "note": "The Ga is on or near a site of its own, 3.0 Å from the nearest part of the defect, and has 3 As at 2.39 Å. With the hole the lowest empty level lies only 0.18 eV in r²SCAN and 0.10 eV in PBEsol above the highest filled one, at this k-point. So some charge may have fallen towards that hole, or another final state may lie close by, and this shift is less sure.", "r²SCAN": 1.15, "HSE06": 1.24, "PBEsol": 1.07}, {"member": "Be_Ga–v_As(+2)", "note": "The Ga is on or near a site of its own, 3.0 Å from the nearest part of the defect, and has 3 As at 2.39 to 2.40 Å.", "r²SCAN": 0.92, "HSE06": 1.03, "PBEsol": 0.83}, {"member": "Be_Ga–v_As(0)", "note": "The Ga is on or near a site of its own, 2.0 Å from the nearest part of the defect, and has 3 As at 2.50 to 2.62 Å and 1 Ga at 2.94 Å.", "r²SCAN": -0.18, "HSE06": -0.13, "PBEsol": -0.18}, {"member": "Cu_Ga–v_As(+1)", "note": "The Ga is on or near a site of its own, 3.0 Å from the nearest part of the defect, and has 3 As at 2.39 to 2.40 Å. With the hole the lowest empty level lies only 0.12 eV in r²SCAN and 0.06 eV in PBEsol above the highest filled one, at this k-point. So some charge may have fallen towards that hole, or another final state may lie close by, and this shift is less sure.", "r²SCAN": 0.8, "HSE06": 0.9, "PBEsol": 0.73}, {"member": "Cu_Ga–v_As(-1)", "note": "The Ga is on or near a site of its own, 2.0 Å from the nearest part of the defect, and has 3 As at 2.51 to 2.62 Å and 1 Ga at 2.95 Å. With the hole the far atoms feel only part of the charge that they do of a hole in the perfect crystal (74% in PBEsol). So some charge may have fallen towards that hole, or another final state may lie close by, and this shift is less sure.", "r²SCAN": -0.39, "HSE06": -0.32, "PBEsol": -0.38}, {"member": "Mg_Ga–v_As(+2)", "note": "The Ga is on or near a site of its own, 3.0 Å from the nearest part of the defect, and has 3 As at 2.39 to 2.40 Å. With the hole the lowest empty level lies only 0.19 eV in PBEsol above the highest filled one, at this k-point. So some charge may have fallen towards that hole, or another final state may lie close by, and this shift is less sure.", "r²SCAN": 0.93, "HSE06": 1.05, "PBEsol": 0.83}, {"member": "Mg_Ga–v_As(-2)", "note": "The Ga is on or near a site of its own, 2.0 Å from the nearest part of the defect, and has 3 As at 2.51 to 2.63 Å and 1 Mg at 2.89 Å.", "r²SCAN": -1.14, "HSE06": -1.15, "PBEsol": -1.03}, {"member": "Mg_Ga–v_As(0)", "note": "The Ga is on or near a site of its own, 2.0 Å from the nearest part of the defect, and has 3 As at 2.53 to 2.54 Å and 1 Mg at 3.15 Å.", "r²SCAN": -0.28, "HSE06": -0.24, "PBEsol": -0.26}, {"member": "Si_Ga–v_As(0)", "note": "The Ga is on or near a site of its own, 2.0 Å from the nearest part of the defect, and has 3 As at 2.51 to 2.66 Å and 1 Ga at 2.77 Å.", "r²SCAN": -0.25, "HSE06": -0.2, "PBEsol": -0.23}, {"member": "Sn_Ga–v_As(+2)", "note": "The Ga is on or near a site of its own, 2.9 Å from the nearest part of the defect, and has 3 As at 2.40 Å. With the hole the lowest empty level lies only 0.19 eV in PBEsol above the highest filled one, at this k-point. So some charge may have fallen towards that hole, or another final state may lie close by, and this shift is less sure.", "r²SCAN": 0.89, "HSE06": 0.98, "PBEsol": 0.81}, {"member": "Sn_Ga–v_As(0)", "note": "The Ga is on or near a site of its own, 2.0 Å from the nearest part of the defect, and has 3 As at 2.48 to 2.70 Å and 1 Ga at 2.78 Å.", "r²SCAN": -0.25, "HSE06": -0.21, "PBEsol": -0.24}, {"member": "Zn_Ga–v_As(+2)", "note": "The Ga is on or near a site of its own, 3.0 Å from the nearest part of the defect, and has 3 As at 2.39 to 2.40 Å. With the hole the lowest empty level lies only 0.18 eV in r²SCAN and 0.09 eV in PBEsol above the highest filled one, at this k-point. So some charge may have fallen towards that hole, or another final state may lie close by, and this shift is less sure.", "r²SCAN": 1.01, "HSE06": 1.09, "PBEsol": 0.93}, {"member": "Zn_Ga–v_As(0)", "note": "The Ga is on or near a site of its own, 2.0 Å from the nearest part of the defect, and has 3 As at 2.50 to 2.62 Å and 1 Ga at 2.98 Å.", "r²SCAN": -0.17, "HSE06": -0.11, "PBEsol": -0.17}], "agreement": {"margin": 0.1, "all methods": {"on_each_member's_sign": {"agree": 13, "disagree": 0, "too_close_to_tell": 1}, "on_each_pair's_order": {"agree": 72, "disagree": 0, "too_close_to_tell": 19}}, "HSE06 against r²SCAN": {"on_each_member's_sign": {"agree": 13, "disagree": 0, "too_close_to_tell": 1}, "on_each_pair's_order": {"agree": 75, "disagree": 0, "too_close_to_tell": 16}, "mean_difference": 0.0671, "mean_absolute_difference_as_percent_of_the_mean_size": 11.5, "mean_absolute_difference_in_changes_between_members_as_percent_of_their_mean_size": 4.9}, "PBEsol against r²SCAN": {"on_each_member's_sign": {"agree": 13, "disagree": 0, "too_close_to_tell": 1}, "on_each_pair's_order": {"agree": 73, "disagree": 0, "too_close_to_tell": 18}, "mean_difference": -0.0236, "mean_absolute_difference_as_percent_of_the_mean_size": 8.0, "mean_absolute_difference_in_changes_between_members_as_percent_of_their_mean_size": 8.4}}}]}